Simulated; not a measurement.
{"fragment": "AlCl3", "formula": "AlCl3", "covered_by": "Cl*, about 10 a nm²", "face": "Al₃Ti(110)", "about": "Part of a network of reactions for the thermal atomic layer deposition of Al3Ti on itself. The slab was cut from the crystal at rev-vdW-DF2's lattice (a = 3.833, c = 8.610 Å), and is 8.1 Å thick, with its lowest 57% of atoms held and Al outermost. In rev-vdW-DF2 it had the lowest surface energy of 23 endings of 9 low-index faces that aren't polar, each in its smallest cell, at chemical potentials midway between those of the film's equilibria with its two neighbouring solids. In rev-vdW-DF2's tests of this slab with Cl, CO and an adatom, a finer k-mesh than the energies' moved an energy of adsorption by up to 0.03 eV (1.9%), a wider cell (where the site was the same) by 0.007 eV (0.5%), and more held layers by 0.07 eV (4.5%), where the percentages are of those energies' mean size.", "method": "Plane-wave PAW DFT. rev-vdW-DF2 made the structures and vibrations, from starts that learned potentials proposed, and r²SCAN+rVV10, optB88-vdW and RPBE are single points on those structures. optB88-vdW is close kin to rev-vdW-DF2, so their agreement shows little. RPBE has no dispersion, so it binds large fragments too weakly, to the slab and to each other. A star marks what is adsorbed. Energies are electronic, with no zero-point energy unless they say so. PET-MAD ran with D3 dispersion.", "no_result": "In DFT no start left it on the surface with the layer and the slab whole, and with no bond to a spectator that would count here as another species. That doesn't show that it can't bind.", "run_times": ["a search for a fragment's layers with the learned potential PET-MAD (108 atoms): 3,457 s on 16 vCPUs (AMD EPYC).", "anneals by molecular dynamics, and relaxations with a learned potential, and not DFT (98 atoms): 117 s on one shared H100.", "relaxations with a learned potential, and not DFT, 2 runs (98 to 102 atoms): 2 to 3 s each on one shared H100.", "rev-vdW-DF2 relaxation of a slab, 7 runs (98 to 102 atoms): 88 to 694 s each on 16 vCPUs (AMD EPYC, Intel Xeon).", "rev-vdW-DF2 single point on a slab, with a search for lower electronic states, 3 runs (98 atoms): 26 to 340 s each on 16 vCPUs (AMD EPYC, Intel Xeon).", "a search for a fragment's poses with the learned potential PET-MAD (88 atoms): 512 s on 16 vCPUs (AMD EPYC).", "a search for a fragment's poses among spectators with the learned potential PET-MAD (102 atoms): 945 s on 16 vCPUs (Intel Xeon).", "r²SCAN+rVV10 single point on a slab, with a search for lower electronic states (98 atoms): 276 s on 16 vCPUs (Intel Xeon).", "optB88-vdW single point on a slab, with a search for lower electronic states (98 atoms): 107 s on 16 vCPUs (Intel Xeon).", "RPBE single point on a slab, with a search for lower electronic states (98 atoms): 80 s on 16 vCPUs (Intel Xeon)."]}